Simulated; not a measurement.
{"title": "Ordered monolayers of R–PO(OH)₂ (R = 1H,1H,2H,2H-perfluorodecyl) on bare tetragonal W₂N(001), of the β-Mo₂N type", "method": "Plane-wave PAW DFT in VASP 6.6.1, at 0 K with no vibrations. rev-vdW-DF2 relaxed the structures, and r²SCAN+rVV10, optB88-vdW and BEEF-vdW are single points on those. The three vdW-DFs use VASP's recommended PAW datasets at 500 eV, and r²SCAN+rVV10 harder ones at 600 eV. The single points have real-space projectors, a dipole correction and on a metal a finer mesh of k-points than the relaxations. Smearing is Gaussian, of 0.15 eV on a metal and otherwise 0.03, and energies are extrapolated to none. At each density, rigid molecules with extended chains were packed from random starts, the learned potential PET-MAD-S with D3 relaxed and varied the best of those, and DFT relaxed the lowest few. The free molecule is the lowest of up to four conformers, with its chain extended. A second search on the potential began from the lowest arrangements of the heads and their protons that it had found with ethyl tails.", "known_errors": "This kind of calculation missed our marks against measured monolayers, each of which was compared at its measured density, or else at the one with the lowest energy per molecule. For 33 layers the change of work function was off by 0.5 to 0.6 eV (69 to 87%, by the functional), mostly too negative, which is about as poor as guessing one value. Only 8 of those were measured from a clean face, and there rev-vdW-DF2 was off by 0.4 eV (56%). The tilts of 22 were off by 23° (109%), mostly too large. The thicknesses of 13 were off by 18%, and the densities of 18 by 19%, both mostly too small. The energies are unchecked. A second, harder search of 55 random layers found a packing over 0.1 eV lower for 3 of them, by up to 0.3 eV (16%). It moved their changes of work function, which depend strongly on the packing, by about 0.14 eV (12%) on average, and by up to 1.6 eV. Finer k-points moved 16 layers' energies by at most 0.02 eV (0.3% on average). The layer is a perfect crystal with at most three molecules in its cell, on a flat face. So small a cell can space the heads unevenly, which overstates a layer's crowding. A real layer has disordered chains, domains and pinholes, and may rebuild the face, as thiolates do on Cu, Ag and Au by binding adatoms. The search started from the stated form of the head, with acidic protons free to move, so another form may be lower. No barrier to forming the layer, or to its falling apart, was calculated. The energies leave out the entropy that a gas loses on binding, and any solvent, so they don't by themselves say which density forms. ", "face": {"name": "bare tetragonal W₂N(001), of the β-Mo₂N type", "made": "The slab was cut from the bulk crystal, with 4 atomic layers. The lowest 2 are held at the bulk's places. The best arrangements from annealing with the learned potential PET-MAD-S were at most 0.01 eV lower in DFT. It keeps the lattice constants of r²SCAN+rVV10, and was relaxed again in each layer's own cell.", "caveat": "This ordered crystal is a model of the cubic phase, whose N atoms are disordered.", "known_error": "The values are for the face as it was prepared, unless a doubt says otherwise. "}, "molecule": {"formula": "C₁₀H₆F₁₇O₃P", "smiles": "OP(=O)(O)CCC(F)(F)C(F)(F)C(F)(F)C(F)(F)C(F)(F)C(F)(F)C(F)(F)C(F)(F)F", "R": "1H,1H,2H,2H-perfluorodecyl"}, "equation": "R–PO(OH)₂ → RPO₃H* + ½ H₂", "notation": "* marks what is on the face, and a negative energy is downhill from the clean face and the gas. A tilt is from the face's normal, and the thickness runs from the clean face's highest atom to each molecule's highest, both other than H, and is averaged over the cell's molecules. The change of work function is that of the vacuum level over the face, against that under the slab.", "layers": [{"molecules_per_nm²": 3.64, "area_per_molecule_Å²": 27.5, "molecules_in_the_cell": 2, "k_points": "5×7", "energy_of_the_equation_per_molecule_eV": {"rev-vdW-DF2": -3.97, "r²SCAN+rVV10": -4.52, "optB88-vdW": -4.59, "BEEF-vdW": -3.66}, "energy_per_area_in_rev-vdW-DF2_eV_per_nm²": -14.5, "work_function_of_the_clean_slab_eV": {"rev-vdW-DF2": 4.23, "r²SCAN+rVV10": 3.92, "optB88-vdW": 4.24, "BEEF-vdW": 4.18}, "tilt_of_each_tail_degrees": [31, 27], "thickness_Å": 15.1, "gauche_bonds_within_the_cell's_tails": 1, "each_molecule's_bonds_to_the_face_Å": ["O–W 2.17, O–W 2.20, O–W 2.34", "O–W 2.17, O–W 2.20"], "packings_relaxed_with_the_potential": 236, "DFT's_other_packings_above_it_eV_per_molecule": [0.11, 0.13]}, {"molecules_per_nm²": 2.73, "area_per_molecule_Å²": 36.6, "molecules_in_the_cell": 1, "k_points": "7×7", "energy_of_the_equation_per_molecule_eV": {"rev-vdW-DF2": -3.8, "r²SCAN+rVV10": -4.32, "optB88-vdW": -4.35, "BEEF-vdW": -3.43}, "energy_per_area_in_rev-vdW-DF2_eV_per_nm²": -10.4, "work_function_of_the_clean_slab_eV": {"rev-vdW-DF2": 4.25, "r²SCAN+rVV10": 3.91, "optB88-vdW": 4.23, "BEEF-vdW": 4.18}, "tilt_of_each_tail_degrees": [48], "thickness_Å": 12.4, "gauche_bonds_within_the_cell's_tails": 1, "each_molecule's_bonds_to_the_face_Å": ["O–W 2.19, O–W 2.22, O–W 2.32"], "packings_relaxed_with_the_potential": 236, "DFT's_other_packings_above_it_eV_per_molecule": [0.08, 0.24]}, {"molecules_per_nm²": 2.18, "area_per_molecule_Å²": 45.8, "molecules_in_the_cell": 2, "k_points": "3×7", "energy_of_the_equation_per_molecule_eV": {"rev-vdW-DF2": -3.95, "r²SCAN+rVV10": -4.44, "optB88-vdW": -4.46, "BEEF-vdW": -3.59}, "energy_per_area_in_rev-vdW-DF2_eV_per_nm²": -8.6, "work_function_of_the_clean_slab_eV": {"rev-vdW-DF2": 4.24, "r²SCAN+rVV10": 3.92, "optB88-vdW": 4.24, "BEEF-vdW": 4.18}, "tilt_of_each_tail_degrees": [59, 56], "thickness_Å": 11.0, "gauche_bonds_within_the_cell's_tails": 1, "each_molecule's_bonds_to_the_face_Å": ["O–W 2.15, O–W 2.19, O–W 2.31", "O–W 2.14, O–W 2.16"], "packings_relaxed_with_the_potential": 239, "DFT's_other_packings_above_it_eV_per_molecule": [0.18, 0.29, 0.41]}], "between_the_densities": {"molecules_per_nm²_with_the_lowest_energy_per_molecule": {"rev-vdW-DF2": 3.64, "r²SCAN+rVV10": 3.64, "optB88-vdW": 3.64, "BEEF-vdW": 3.64}, "one_density_is_within_0.05_eV_of_the_lowest_in_every_method": true, "energy_of_each_added_molecule_eV": {"from 2.73 to 3.64 per nm²": {"rev-vdW-DF2": -4.5, "r²SCAN+rVV10": -5.1, "optB88-vdW": -5.3}}, "note": "An added molecule's energy is a small difference between two layers, which magnifies their errors several times."}, "structure_of_one_layer": {"molecules_per_nm²": 3.64, "cell_Å": [[-3.026, 9.077, 0.0], [-6.051, 0.0, 0.0], [0.0, 0.0, 42.0]], "atoms_Å": ["W -6.05 3.03 1.00 held", "N -1.51 1.51 1.14 held", "W 0.00 0.00 1.29 held", "W -4.54 1.51 2.96 held", "N -3.03 0.00 3.10 held", "W -7.56 7.56 3.25 held", "W -0.02 0.01 5.13", "N -4.52 7.55 5.07", "W -3.08 6.00 5.37", "W -7.62 7.54 6.97", "N -6.06 6.03 7.31", "W -4.63 7.61 7.16", "W -3.03 -0.00 1.00 held", "N -7.56 7.56 1.14 held", "W -6.05 6.05 1.29 held", "W -4.54 7.56 2.96 held", "N -3.03 6.05 3.10 held", "W -4.54 4.54 3.25 held", "W -6.04 6.05 5.14", "N -1.51 4.54 5.05", "W -6.03 3.04 5.39", "W -4.54 4.55 7.02", "N -3.06 3.03 7.32", "W -1.54 4.54 7.14", "W -3.03 6.05 1.00 held", "N -4.54 4.54 1.14 held", "W -3.03 3.03 1.29 held", "W -1.51 4.54 2.96 held", "N -6.05 3.03 3.10 held", "W -1.51 1.51 3.25 held", "W -3.03 3.02 5.15", "N -4.55 1.52 5.06", "W -3.01 0.01 5.35", "W -1.44 1.57 7.03", "N -0.01 -0.01 7.28", "W -4.41 1.40 7.13", "O -7.07 9.97 9.24", "P -6.43 8.65 9.71", "O -5.08 8.14 9.21", "O -7.56 7.51 9.30", "C -6.38 8.77 11.51", "C -5.16 8.13 12.20", "C -5.34 6.66 12.49", "F -5.37 5.94 11.30", "F -6.55 6.41 13.11", "C -4.23 6.02 13.38", "F -4.23 4.67 13.17", "F -3.03 6.51 12.95", "C -4.38 6.29 14.92", "F -5.44 5.59 15.39", "F -4.62 7.63 15.10", "C -3.11 5.90 15.76", "F -2.71 4.66 15.37", "F -2.12 6.80 15.48", "C -3.35 5.89 17.32", "F -3.89 7.10 17.67", "F -4.24 4.91 17.62", "C -2.04 5.65 18.17", "F -1.15 6.65 17.91", "F -1.50 4.46 17.78", "C -2.27 5.60 19.72", "F -2.81 6.78 20.13", "F -3.14 4.59 20.02", "C -0.97 5.35 20.56", "F -0.44 4.15 20.27", "F -0.05 6.31 20.33", "F -1.31 5.38 21.87", "H -7.31 6.56 9.50", "H -7.32 8.38 11.93", "H -6.37 9.85 11.73", "H -4.98 8.64 13.15", "H -4.27 8.23 11.57", "O -7.27 1.86 9.20", "P -6.84 3.17 9.85", "O -7.45 4.47 9.30", "O -5.24 3.35 9.81", "C -7.23 3.09 11.62", "C -6.24 2.18 12.35", "C -6.46 2.20 13.85", "F -7.63 1.53 14.19", "F -6.61 3.50 14.27", "C -5.30 1.54 14.66", "F -5.19 0.24 14.24", "F -4.14 2.19 14.32", "C -5.45 1.56 16.23", "F -6.42 0.66 16.56", "F -5.87 2.80 16.60", "C -4.13 1.24 17.02", "F -3.64 0.05 16.57", "F -3.23 2.22 16.77", "C -4.34 1.16 18.58", "F -4.91 2.33 18.99", "F -5.21 0.14 18.85", "C -3.03 0.92 19.41", "F -2.14 1.92 19.14", "F -2.49 -0.27 19.03", "C -3.25 0.90 20.97", "F -3.75 2.10 21.37", "F -4.15 -0.08 21.28", "C -1.96 0.63 21.82", "F -1.44 -0.58 21.53", "F -1.02 1.57 21.59", "F -2.30 0.66 23.12", "H -4.75 2.49 9.68", "H -8.27 2.75 11.73", "H -7.17 4.11 12.01", "H -5.21 2.54 12.17", "H -6.29 1.13 12.00"]}, "run_times": ["rev-vdW-DF2 relaxation of a molecule in VASP, with the learned potential PET-MAD-S choosing the steps, 3 runs (37 atoms): 749 to 2,086 s each on 32 vCPUs (AMD EPYC).", "single points of a molecule in VASP, in rev-vdW-DF2, optB88-vdW, BEEF-vdW (37 atoms): 1,159 s on 32 vCPUs (AMD EPYC).", "single points of a molecule in VASP, in r²SCAN+rVV10 (37 atoms): 684 s on 32 vCPUs (AMD EPYC).", "rev-vdW-DF2 relaxation of a molecule in VASP, with the learned potential PET-MAD-S choosing the steps (2 atoms): 160 s on 8 vCPUs (AMD EPYC).", "single points of a molecule in VASP, in rev-vdW-DF2, optB88-vdW, BEEF-vdW (2 atoms): 206 s on 8 vCPUs (AMD EPYC).", "single points of a molecule in VASP, in r²SCAN+rVV10 (2 atoms): 183 s on 8 vCPUs (AMD EPYC).", "search over packings with the learned potential PET-MAD-S and D3, 12 runs (60 to 132 atoms): 535 to 3,197 s each on 32 vCPUs (AMD EPYC, Intel Xeon).", "rev-vdW-DF2 relaxation in VASP, with the learned potential PET-MAD-S choosing the steps, 13 runs (60 to 132 atoms): 3,718 to 25,448 s each on 32 vCPUs (AMD EPYC, Intel Xeon).", "rev-vdW-DF2 relaxation in VASP, with the learned potential PET-MAD-S choosing the steps, 4 runs (24 to 36 atoms): 1,219 to 3,019 s each on 16 vCPUs (AMD EPYC).", "single points in VASP, in rev-vdW-DF2, optB88-vdW, BEEF-vdW, 6 runs (60 to 132 atoms): 3,727 to 13,091 s each on 32 vCPUs (AMD EPYC, Intel Xeon).", "single points in VASP, in r²SCAN+rVV10, 5 runs (24 to 108 atoms): 3,627 to 13,203 s each on 32 vCPUs (AMD EPYC, Intel Xeon).", "single points in VASP, in rev-vdW-DF2, with spin, 3 runs (60 to 132 atoms): 1,335 to 4,890 s each on 32 vCPUs (AMD EPYC, Intel Xeon).", "single points in VASP, in rev-vdW-DF2, optB88-vdW, BEEF-vdW, 2 runs (24 to 36 atoms): 2,983 to 4,034 s each on 16 vCPUs (AMD EPYC, Intel Xeon).", "search over packings with the learned potential PET-MAD-S and D3, 6 runs (36 to 60 atoms): 368 to 801 s each on 16 vCPUs (AMD EPYC).", "single points in VASP, with no result as it ran out of memory: 6,814 s on 32 vCPUs (Intel Xeon).", "single points in VASP, in r²SCAN+rVV10 (132 atoms): 22,683 s on 60 vCPUs (AMD EPYC)."]}